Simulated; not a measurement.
{"reaction": "AlCl3 + HBr → AlBrCl2 + HCl", "what": "Protolysis in the gas: the Br of HBr takes the place of Cl on Al, and that leaves with its H.", "about": "One reaction of two uncharged molecules in the gas. The first is a precursor for atomic layer or chemical vapour deposition, a fragment of one or the product of its earlier exchanges, and the other a co-reactant, etchant, by-product or radical that it may meet. Such reactions run where doses overlap, and are only analogues of those on a surface. The reaction was listed by rule, so the same pair may react faster in another way, and its molecules may never have been made. Each is taken as a monomer, though some, such as BH3 and many of Al's, dimerise. Formulas show which atoms are joined, and no multiple bonds.", "method": {"program": "PySCF 2.15.1, in Gaussian basis sets with density fitting. Elements beyond Kr have scalar-relativistic core potentials, and lighter ones no relativity.", "search": "The learned potential OrbMol-v2 searched each molecule's shapes, conformers and spins. It sought the path from random guesses with the bonds half made, and by drawing the free molecules together, and followed each saddle down on both sides. Isomers of one complex are taken to interconvert freely.", "structures": "The lowest few forms of each molecule and the lowest path's saddles were relaxed in ωB97X-D3(BJ), in def2-TZVP with def2-SVP on C and H. So were that path's intermediates, and the reactants' complex and the deepest one where the potential binds them by over 34 kJ/mol, in one whole spin. That functional also gave the harmonic vibrations (by finite differences), the dipoles, the Mayer bond orders and the Hirshfeld charges, whose free atoms are spherical, spin-restricted Hartree–Fock ones.", "energies": "Single points on those structures in def2-TZVPD, with no counterpoise correction. ωB97M-V is the main method, and each molecule has the spin that is lowest in it. Open shells are unrestricted, and so is a singlet saddle, pair's complex or molecule with a partly filled d shell, where ωB97X-D3(BJ) finds that lower. Those states were tested for stability only in that functional, from which the others start. The d⁰ molecules of Cr, Ru and Os were tested too, unless a doubt says otherwise, but are taken as open shells only where all four functionals prefer that by 8 kJ/mol or more, since exact exchange favours it. Other singlet molecules are restricted and untested. r²SCAN has no exact exchange, and usually puts barriers too low. Spin–orbit coupling is left out, but for the levels of free O, OH and halogen atoms, which are from separate first-order PBE0 runs in our DFT code.", "CCSD(T)": "On restricted Hartree–Fock orbitals with a frozen core, in def2-TZVPP, plus MP2's change on going to def2-QZVPP. It isn't extrapolated to a complete basis. Transition metals' outer s and p shells, and the d shells of Ga to Br and In to I, are correlated in these valence bases with no counterpoise correction, which overbinds their saddles and complexes (by up to 26 kJ/mol, or 39%, in a few tests in MP2).", "thermal_terms": "Ideal gases at 1 bar, of rigid rotors with unscaled harmonic vibrations, each in one conformer. The entropy of modes under about 100 cm⁻¹ is damped by Grimme's formula. All the methods share these terms.", "rates": "Transition-state theory from the free reactants over each saddle, with Eckart's tunnelling. That is in series with their meeting, as hard spheres 5 Å across, and with the products' parting, by detailed balance with such a meeting (or for a single product, with its falling apart at kT/h). They're forward rates, in the limit of high pressure, with any complex in a steady state. An error of 10 kJ/mol changes one eightfold at 300 °C. The shared entropies' error can be tenfold too, and isn't in the spread."}, "known_errors": ["Against measurements on small molecules, ωB97M-V missed three of our five marks. Its reaction enthalpies are off by 7 kJ/mol on average (8%) in 27 cases with no transition metal, which passed, and by 20 (24%) in 14 with one, which missed. Its 16 rates of abstraction are off threefold on average, which passed. Its 12 other rates are off twentyfold, and their changes between like cases by 106%, which missed. The worst are its only two of transition metals: Ti(NMe2)4 with NH3 is ten million times too slow, for no known reason, and Fe(CO)4 with H2, which changes spin, 20,000 times too fast. Its 20 activation energies are off by 7 kJ/mol (42%), which missed. In that order CCSD(T), which lacks that Ti case, is off by 6%, 16%, elevenfold, eightfold and 21%. Four more cases have no calculated rate. Nearly all the rates are of silanes and germanes, and none is of Mo, W, Ru, Rh or Ir, nor of an exchange between centres, a silylation, an addition to an oxo or a transfer of O.", "In 47 random cases with a rate, most of them small, a separate search from other random starts gave one over ten times higher in 1 (2%), by 300,000 times, and over ten times lower in 2.", "DFT refines only the potential's lowest saddle for a stage, unless that fails. "], "molecules": {"AlCl3": {"spin": "singlet", "reacting_bonds": ["Al–Cl 2.07 Å, order 1.27"], "charges_e": ["Al +0.54"], "dipole_D": 0.0, "symmetry_number": 6}, "HBr": {"spin": "singlet", "reacting_bonds": ["H–Br 1.42 Å, order 0.99"], "dipole_D": 0.95, "symmetry_number": 1}, "AlBrCl2": {"spin": "singlet", "reacting_bonds": ["Al–Br 2.22 Å, order 1.27"], "charges_e": ["Al +0.51"], "dipole_D": 0.16, "symmetry_number": 2}, "HCl": {"spin": "singlet", "reacting_bonds": ["H–Cl 1.28 Å, order 0.99"], "dipole_D": 1.26, "symmetry_number": 1}}, "reaction_enthalpy_at_298_K_kJ_mol": {"ωB97M-V": 1.9, "PW6B95-D3(BJ)": 1.0, "PBE0-D3(BJ)": -0.1, "r²SCAN-D4": 2.4, "CCSD(T)": 0.7, "range": "2.5 kJ/mol, of values near zero", "signs": "too near zero to tell"}, "of_which_zero_point_kJ_mol": 0.8, "reaction_entropy_at_298_K_J_mol_K": 8.3, "ωB97M-V_reaction_free_energy_at_1_bar_kJ_mol": {"100 °C": -1.2, "200 °C": -1.9, "300 °C": -2.7, "400 °C": -3.4}, "paths": [{"whole_spin": "singlet", "tries": 192, "path": "The lowest found. A lower one may exist.", "stages": [{"saddle_between": "the reactants' complex and the products' complex, by descents in DFT", "imaginary_mode_cm-1": "630i", "enthalpy_over_the_free_reactants_at_298_K_kJ_mol": {"ωB97M-V": -9.6, "PW6B95-D3(BJ)": -17.1, "PBE0-D3(BJ)": -28.4, "r²SCAN-D4": -30.2, "CCSD(T)": -7.2, "range": "23.0 kJ/mol, 124% of their mean size", "signs": "agree"}, "of_which_zero_point_kJ_mol": -2.1, "entropy_at_298_K_J_mol_K": -137.4, "parting": ["Al–Cl 2.24 Å, order 0.78", "H–Br 1.68 Å, order 0.49"], "forming": ["Al–Br 2.42 Å, order 0.72", "H–Cl 1.61 Å, order 0.40"], "charge_on_the_first_reactants_atoms_e": -0.09, "structure_Å": "Al 0.00 0.00 0.00; Cl -0.13 0.28 2.05; Cl -0.60 -1.79 -0.87; Cl 1.96 0.71 -0.82; Br -0.92 1.90 -1.19; H 0.74 1.65 -1.28"}], "lowest_complexes_found": [{"what": "the reactants' complex", "enthalpy_over_the_free_reactants_at_298_K_kJ_mol": {"ωB97M-V": -34.1, "PW6B95-D3(BJ)": -34.9, "PBE0-D3(BJ)": -37.3, "r²SCAN-D4": -34.8, "range": "3.2 kJ/mol, 9% of their mean size", "signs": "agree"}, "entropy_at_298_K_J_mol_K": -113.2, "parting": ["Al–Cl 2.09 Å, order 1.21", "H–Br 1.43 Å, order 0.95"], "forming": ["Al–Br 2.62 Å, order 0.42", "H–Cl 3.57 Å, order 0.00"], "charge_on_the_first_reactants_atoms_e": -0.29}, {"what": "the products' complex", "enthalpy_over_the_free_reactants_at_298_K_kJ_mol": {"ωB97M-V": -33.3, "PW6B95-D3(BJ)": -33.6, "PBE0-D3(BJ)": -37.0, "r²SCAN-D4": -32.9, "range": "4.1 kJ/mol, 12% of their mean size", "signs": "agree"}, "entropy_at_298_K_J_mol_K": -112.3, "parting": ["Al–Cl 2.50 Å, order 0.42", "H–Br 2.87 Å, order 0.00"], "forming": ["Al–Br 2.26 Å, order 1.15", "H–Cl 1.29 Å, order 0.93"], "charge_on_the_first_reactants_atoms_e": 0.04}]}], "rates": {"°C": [100, 200, 300, 400], "log10_rate_constant_cm3_per_molecule_and_s": {"ωB97M-V": [-12.3, -12.4, -12.5, -12.5], "PW6B95-D3(BJ)": [-11.2, -11.6, -11.8, -11.9], "PBE0-D3(BJ)": [-9.9, -10.4, -10.8, -11.0], "r²SCAN-D4": [-9.9, -10.3, -10.6, -10.9], "CCSD(T)": [-12.6, -12.7, -12.7, -12.7], "range": [2.7, 2.4, 2.1, 1.8]}, "ωB97M-V_log10_chance_per_collision": [-2.8, -3.0, -3.0, -3.1], "ωB97M-V_limited_at_300_°C_by": "a saddle", "ωB97M-V_tunnelling_factor_at_the_highest_saddle": [1.0, 1.0, 1.0, 1.0]}, "doubts": ["Some of these results are doubtful; see the notes after them."], "notes_on_the_results": {"doubts": ["Its highest saddle lies below the free reactants in electronic energy, where transition-state theory overstates the rate. No barrier was sought on the way into the complex before it."]}, "run_times": ["search over shapes, conformers and spins, with the learned potential OrbMol-v2, 4 runs (2 to 4 atoms): 10 to 15 s each on 4 vCPUs (AMD EPYC).", "ωB97X-D3(BJ) relaxations and vibrations, and single points in four functionals, in PySCF, 3 runs (2 to 4 atoms): 8 to 68 s each on 4 vCPUs (AMD EPYC).", "ωB97X-D3(BJ) relaxations and vibrations, and single points in four functionals, in PySCF (4 atoms): 91 s on 8 vCPUs (AMD EPYC).", "search for a reaction's path, with the learned potential OrbMol-v2, 2 runs (6 atoms): 62 to 143 s each on 16 vCPUs (AMD EPYC, Intel Xeon).", "ωB97X-D3(BJ) saddle search and vibrations, and single points in four functionals, in PySCF (6 atoms): 651 s on 8 vCPUs (AMD EPYC).", "ωB97X-D3(BJ) relaxation of a complex, its vibrations, and single points in four functionals, in PySCF, 2 runs (6 atoms): 270 to 328 s each on 8 vCPUs (AMD EPYC).", "CCSD(T) in a triple-zeta basis, and MP2 in that and a quadruple-zeta one, in PySCF, 2 runs (4 to 6 atoms): 89 to 316 s each on 8 vCPUs (AMD EPYC).", "CCSD(T) in a triple-zeta basis, and MP2 in that and a quadruple-zeta one, in PySCF, 3 runs (2 to 4 atoms): 4 to 81 s each on 4 vCPUs (AMD EPYC)."]}